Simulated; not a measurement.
{"formula": "Li4(O2)9", "space_group": "P2_1/c", "property": "dielectric response", "method": {"name": "PBEsol perturbation theory, at 0 K", "program": "dft", "known_error": "In our tests of PBEsol on magnetic insulators, nearly all with a U, the electronic permittivity was typically 17% above the measured one (17 crystals, whose mean errors ran from 5 to 40%), and the static one typically 15% off, mostly too high, and at worst by about 43% (19, many measured at room temperature)."}, "notes": ["The remaining notes are on the crystal's structure and ground state.", "Where the moments lie on non-metals, the gap in r²SCAN can be far narrower than a hybrid functional's.", "r²SCAN can choose the wrong magnetic order, or give one to a crystal that really has none."], "caution": "The crystal's structure or ground state is in some doubt; see the notes after the results.", "structure": {"cell": {"a": 4.718, "b": 12.468, "c": 11.308, "beta": 110.67}, "sites": [["Li", "4e", 0.0414, 0.1179, 0.1938], ["Li", "4e", 0.2861, 0.5498, 0.0978], ["O", "4e", -0.0723, 0.2148, 0.4844], ["O", "4e", 0.1924, 0.767, 0.9542], ["O", "4e", 0.051, 0.4984, 0.4571], ["O", "4e", 0.1318, 0.0035, 0.4191], ["O", "4e", 0.2751, 0.4557, 0.8487], ["O", "4e", 0.335, 0.6207, 0.2688], ["O", "4e", 0.2349, 0.1839, 0.8022], ["O", "4e", 0.4156, 0.1309, 0.7739], ["O", "4e", 0.4091, 0.1483, 0.148]], "relaxed_in": "r²SCAN", "starting_structure": "a guess, made by putting other elements into another crystal's structure, and relaxing or resizing it with learned potentials"}, "values": {"static_permittivity": null, "electronic_permittivity": null, "ionic_permittivity": null, "refractive_index": null, "principal_refractive_indices": null, "birefringence": null, "reflectance_below_the_gap": null, "electronic_polarisability_Å3_per_formula_unit": null, "static_permittivity_tensor": null, "electronic_permittivity_tensor": null, "born_charges_e": null, "infrared_active_frequencies_cm-1": null, "permittivity_that_each_adds": null, "other_optical_frequencies_cm-1": null, "highest_polar_longitudinal_frequency_cm-1": null}, "ground_state": {"method": "r²SCAN", "program": "dft", "energy_above_hull_meV_per_atom": 93, "magnetic_order": "ferromagnetic", "kind_of_order_is_decided_in_this_method": false}, "notes_on_the_results": {"notes": ["No permittivity is given. In r²SCAN the gap is under 0.3 eV, so the crystal was relaxed again in PBEsol. These results are for that crystal, and the structure that is given is the one from which it began. The new cell is 3.1% larger. In PBEsol the crystal has no gap, so it screens a steady field completely.", "The remaining notes are on the crystal's structure and ground state.", "The crystal's relaxation moved far from the starting structure.", "The magnetic order is undecided, since the lowest states are too close to rank with confidence.", "The gap depends on the order: in r²SCAN and on the same k-points, another state, with opposed spins and no net moment, has a gap that is 0.20 eV wider."]}, "run_times": {"this_property": ["PBEsol single point (44 atoms, 20 k-points, spin-polarised): 7 s on 16 vCPUs (AMD EPYC).", "PBEsol relaxation, 2 runs (44 atoms, spin-polarised): 86 s (144 k-points, 2 steps) and 1.8 min (64 k-points, 21 steps) on 16 vCPUs.", "PBEsol single point with band energies, 2 runs (44 atoms, 144 k-points, spin-polarised): 1.9 min (bands at 19 k-points) and 3.7 min (bands at 148 k-points) on 16 vCPUs (Intel Xeon).", "Together these used 2.4 vCPU-hours."]}}